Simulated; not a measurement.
{"property": "how strain changes a point defect's energies", "host": "β-Ga2O3", "formula": "Ga2O3", "defect": "Fe on a site of Ga paired with Sn on a site of Ga", "symbol": "Fe_Ga–Sn_Ga", "method": "Plane-wave PAW DFT, in a supercell of 170 sites with one k-point away from Γ, Gaussian smearing of 0.01 eV and no symmetry, at 0 K and without vibrations, dispersion or spin–orbit coupling. Each charge starts from its own lowest site, structure and spin, which a search of many sites, rebonded shapes and random moves had found in r²SCAN and HSE06, without strain and with an older build. HSE06 relaxed the atoms to 0.005 eV/Å without strain, and to 0.01 at each strain of the series. DD-r²SCAN and r²SCAN each moved the atoms again, without strain. Each method has its own lattice and elastic constants, and its cutoff's middle is 510 eV in HSE06, 570 eV in DD-r²SCAN and 570 eV in r²SCAN. DD-r²SCAN is a dielectric-dependent global hybrid on r²SCAN, whose 26.5% of exact exchange is the inverse of r²SCAN's optical permittivity. G₀W₀ gives only the slope of the host's gap, on r²SCAN's orbitals and lattice and among 4×2×2 k-points, and warned that its gap or screening isn't converged. Each relaxed cell was searched for lower electronic states, with an open shell's net spin held. A strained one starts from the unstrained structure and magnetic order, so another form may come lower under strain. Dipoles come from the stress less the perfect supercell's, averaged over the defect's own symmetry. Charged formation energies have Kumagai and Oba's correction, with r²SCAN's static permittivity and its slope in the strain. Their dipoles take the band edge's own slope, in place of the program's estimated offset.", "known_error": "Against measurements, and as a share of their mean size, HSE06 missed the volumes of 12 dopants in Si, Ge, GaAs and diamond by 20% on average, the pressure shifts of 16 levels in Si, Ge, GaAs and InP by 19%, and the traceless dipoles of 6 defects in Si and diamond by 26%, with every clear sign right. Most of those levels' shifts are largely the band's own. No other host was checked, and so no oxide or nitride.", "definitions": "Strain and stress are positive in tension. The conventional cell's a lies along x and its b in the plane of x and y, and tensors are listed as xx, yy, zz, yz, xz and xy. The elastic dipole is minus the formation energy's slope in the strain, with the atoms' chemical potentials fixed. The relaxation volume is that energy's slope in the pressure, where 1 Å³ is 6.24 meV/GPa. It's the crystal's change of volume at a fixed number of sites. An atom's listed neighbours are only its nearest, and may leave out bonds that are over about a tenth longer. A charged defect's values depend on where its electrons go, and have the Fermi level tied to the valence band's top unless they name the conduction band. Where a strain splits either edge, dipoles and slopes take its mean, while the series takes the highest valence state and the lowest conduction one. Under biaxial strain the crystal is a film on the named plane with a free face, and under uniaxial stress a bar along the named direction with free sides, both by linear elasticity. The values hold only for the printed form and its copies under the host's symmetry. Any form on an unlike site or along an unlike bond wasn't strained, though it can lie close in energy and have slopes of the other sign.", "notes": ["All the methods share a supercell and k-point that needn't have the host's symmetry. Where an unpaired electron has nearly equal orbitals to choose from, that can pick one or turn the dipole."], "host_crystal": {"space_group": "C2/m", "a_b_c_Å": {"HSE06": [12.279, 3.042, 5.808], "DD-r²SCAN": [12.163, 3.017, 5.77], "r²SCAN": [12.256, 3.04, 5.809]}, "β_in_HSE06_degrees": 103.8, "volume_per_atom_Å3": {"HSE06": 10.53, "DD-r²SCAN": 10.28, "r²SCAN": 10.51}, "bulk_modulus_GPa": {"HSE06": 181, "DD-r²SCAN": 197, "r²SCAN": 181}, "elastic_constants_in_HSE06_GPa": {"C11": 246, "C12": 127, "C13": 135, "C15": -19, "C22": 357, "C23": 81, "C25": 14, "C33": 358, "C35": 8, "C44": 52, "C46": 18, "C55": 76, "C66": 99}, "band_gap_eV": {"HSE06": 4.19, "DD-r²SCAN": 5.74, "r²SCAN": 3.02}, "gap_under_pressure_meV_per_GPa": {"HSE06": 46.3, "DD-r²SCAN": 44.7, "r²SCAN": 45.0, "G₀W₀": 53.8}, "dipole_to_add_per_unit_charge_for_the_conduction_band_in_HSE06_eV": [8.4, 7.8, 9.0, 0.0, -0.6, 0.0]}, "states": [{"charge": 1, "net_spin_μB": 5, "structure_in_HSE06": {"point_group_within_0.04_Å": "1", "in_words": "One Sn has 6 O at 2.02 to 2.10 Å, and lies on a site of Ga, which in the perfect crystal has 6 neighbours at a mean 2.00 Å. One Fe has 3 O at 1.93 to 1.96 Å and 3 O at 2.11 to 2.18 Å, and lies on a site of Ga, which in the perfect crystal has 6 neighbours at a mean 2.00 Å. The largest moments, in μB, are 4.23 on Fe, 0.16 on O, 0.14 on O and 0.13 on O.", "nearest_atoms_Å": ["Fe -0.89 -0.78 -1.07", "Sn 0.90 0.78 1.07", "O -2.81 -0.74 -1.35", "O -0.51 -2.30 -2.19", "O -0.52 0.80 -2.17", "O 2.88 0.78 1.44", "O 0.55 -0.81 2.28", "O 0.56 2.36 2.28", "O -1.06 0.80 0.42", "O 1.05 2.31 -0.35", "O 1.08 -0.76 -0.33", "O -0.99 -2.28 0.41"]}, "Bader_charges_and_volumes_in_HSE06": "Sn +2.61 e and 9.5 Å³; Fe +1.97 e and 7.6 Å³; the perfect host's Ga +2.01 e and 7.7 Å³; the perfect host's O -1.34 e and 12.4 Å³", "elastic_dipole_eV": {"HSE06": [8.0, 10.3, 9.2, -0.1, 0.8, 0.0], "DD-r²SCAN": [8.8, 11.4, 10.0, -0.1, 0.9, 0.0], "r²SCAN": [8.0, 10.6, 9.5, 0.0, 0.6, -0.1]}, "relaxation_volume_Å3": {"HSE06": 8.0, "DD-r²SCAN": 8.0, "r²SCAN": 8.1}, "relaxation_volume_with_the_Fermi_level_at_the_conduction_band_Å3": {"HSE06": 15.4, "DD-r²SCAN": 15.2, "r²SCAN": 15.3}, "slopes_of_the_formation_energy": {"meV_per_%_of_biaxial_strain": {"(0 0 1)": {"HSE06": -128, "DD-r²SCAN": -140, "r²SCAN": -127}}, "meV_per_%_of_strain_under_uniaxial_stress": {"[1 0 0]": {"HSE06": -23, "DD-r²SCAN": -26, "r²SCAN": -20}}}}, {"charge": 0, "net_spin_μB": 4, "structure_in_HSE06": {"point_group_within_0.04_Å": "1", "in_words": "One Sn has 6 O at 2.03 to 2.10 Å, and lies on a site of Ga, which in the perfect crystal has 6 neighbours at a mean 2.00 Å. One Fe has 6 O at 1.98 to 2.26 Å, and lies on a site of Ga, which in the perfect crystal has 6 neighbours at a mean 2.00 Å. The largest moments, in μB, are 3.63 on Fe.", "nearest_atoms_Å": ["Fe -0.89 -0.77 -1.07", "Sn 0.89 0.77 1.07", "O -2.85 -0.74 -1.36", "O 2.88 0.78 1.45", "O 0.53 -0.81 2.29", "O 0.58 2.36 2.29", "O -1.05 0.91 0.44", "O -0.42 -2.41 -2.21", "O -0.44 0.90 -2.20", "O 1.12 -0.78 -0.29", "O 1.08 2.34 -0.33", "O -0.98 -2.40 0.45"]}, "Bader_charges_and_volumes_in_HSE06": "Sn +2.61 e and 9.5 Å³; Fe +1.47 e and 9.2 Å³", "elastic_dipole_eV": {"HSE06": [10.9, 14.6, 11.3, -0.3, 0.5, -0.4], "DD-r²SCAN": [11.7, 16.0, 12.4, -0.3, 0.5, -0.4], "r²SCAN": [10.9, 15.1, 11.2, -0.2, 0.4, -0.4]}, "relaxation_volume_Å3": {"HSE06": 10.7, "DD-r²SCAN": 10.6, "r²SCAN": 10.8}, "slopes_of_the_formation_energy": {"meV_per_%_of_biaxial_strain": {"(0 0 1)": {"HSE06": -188, "DD-r²SCAN": -199, "r²SCAN": -190}}, "meV_per_%_of_strain_under_uniaxial_stress": {"[1 0 0]": {"HSE06": -32, "DD-r²SCAN": -32, "r²SCAN": -30}}}}], "levels": [{"transition": "(+1/0)", "above_the_valence_band_eV": {"HSE06": 3.32, "DD-r²SCAN": 4.2, "r²SCAN": 2.76}, "growth_of_its_distance_from_the_valence_band_meV_per_GPa": {"HSE06": 17, "DD-r²SCAN": 16, "r²SCAN": 17}, "growth_of_its_distance_from_the_conduction_band_meV_per_GPa": {"HSE06": 29, "DD-r²SCAN": 28, "r²SCAN": 28}}], "agreement_of_the_methods": "Each of the defect's volumes and slopes has 3 methods. Of the 9 that aren't close to zero, they agree on every sign, and their range is a median 5% of the largest size. They agree on the order of the charges' volumes.", "series_in_HSE06": {"hydrostatic_pressure": {"volume_change_%": [-1.5, 0.0, 1.5], "pressure_GPa": [2.8, 0.0, -2.63], "band_gap_eV": [4.316, 4.19, 4.065], "charge_+1": {"change_in_formation_energy_meV": [137, 0, -134], "the_same_at_the_conduction_band_meV": [263, 0, -259], "mean_distance_from_Sn_to_its_6_nearest_O_Å": [2.044, 2.051, 2.058], "mean_distance_from_Fe_to_its_5_nearest_O_Å": [1.999, 2.008, 2.017]}, "charge_0": {"change_in_formation_energy_meV": [183, 0, -180], "mean_distance_from_Sn_to_its_6_nearest_O_Å": [2.042, 2.049, 2.057], "mean_distance_from_Fe_to_its_4_nearest_O_Å": [2.055, 2.064, 2.073]}, "(+1/0)_above_the_valence_band_eV": [3.366, 3.321, 3.274]}, "biaxial_strain_on_(0 0 1)": {"strain_%": [-2.0, -1.0, 0.0, 1.0, 2.0], "stress_GPa": [-7.17, -3.62, 0.0, 3.62, 7.17], "volume_change_per_unit_strain": 1.39, "band_gap_eV": [4.386, 4.293, 4.19, 4.038, 3.861], "rise_of_the_valence_top_beyond_its_mean_slope_meV": [-2, -1, 0, 41, 98], "charge_+1": {"change_in_formation_energy_meV": [252, 127, 0, -87, -156], "the_same_at_the_conduction_band_meV": [448, 230, 0, -239, -485], "mean_distance_from_Sn_to_its_6_nearest_O_Å": [2.037, 2.044, 2.051, 2.058, 2.065], "mean_distance_from_Fe_to_its_5_nearest_O_Å": [1.993, 2.0, 2.008, 2.017, 2.026]}, "charge_0": {"change_in_formation_energy_meV": [358, 184, 0, -190, -386], "mean_distance_from_Sn_to_its_6_nearest_O_Å": [2.035, 2.042, 2.049, 2.057, 2.065], "mean_distance_from_Fe_to_its_4_nearest_O_Å": [2.053, 2.058, 2.064, 2.072, 2.081]}, "(+1/0)_above_the_valence_band_eV": [3.426, 3.377, 3.321, 3.217, 3.091]}, "uniaxial_stress_along_[1 0 0]": {"strain_%": [-1.0, 0.0, 1.0], "stress_GPa": [-1.6, 0.0, 1.59], "volume_change_per_unit_strain": 0.39, "band_gap_eV": [4.221, 4.19, 4.157], "charge_+1": {"change_in_formation_energy_meV": [22, 0, -20], "the_same_at_the_conduction_band_meV": [53, 0, -53], "mean_distance_from_Sn_to_its_6_nearest_O_Å": [2.049, 2.051, 2.052], "mean_distance_from_Fe_to_its_5_nearest_O_Å": [2.005, 2.008, 2.011]}, "charge_0": {"change_in_formation_energy_meV": [31, 0, -32], "mean_distance_from_Sn_to_its_6_nearest_O_Å": [2.048, 2.049, 2.051], "mean_distance_from_Fe_to_its_4_nearest_O_Å": [2.061, 2.064, 2.068]}, "(+1/0)_above_the_valence_band_eV": [3.329, 3.321, 3.309]}}, "run_times": ["HSE06 relaxation and search for lower states of the perfect supercell, in the DFT code (170 atoms): 29 s on one H200.", "HSE06 relaxation and search for lower states, in the DFT code, 2 runs (170 atoms): 31 to 51 s each on one H100.", "HSE06 relaxations and searches for lower states under strain of the perfect supercell, in the DFT code, 2 runs (170 atoms): 53 to 57 s each on one H200.", "HSE06 relaxations and searches for lower states under strain of the perfect supercell, in the DFT code (170 atoms): 91 s on one H100.", "HSE06 relaxations and searches for lower states under strain, in the DFT code, 2 runs (170 atoms): 200 to 352 s each on one H100.", "DD-r²SCAN relaxation and search for lower states of the perfect supercell, in the DFT code (170 atoms): 42 s on one H200.", "DD-r²SCAN relaxation and search for lower states, in the DFT code, 2 runs (170 atoms): 46 to 75 s each on one H100.", "r²SCAN relaxation and search for lower states of the perfect supercell, in the DFT code (170 atoms): 139 s on 8 vCPUs (AMD EPYC).", "r²SCAN relaxation and search for lower states, in the DFT code, 2 runs (170 atoms): 450 to 754 s each on 8 vCPUs (AMD EPYC 9755)."]}